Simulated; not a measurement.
{"material": "Fm-3m LiBr(100) on C2/c Ta₂O₅(110)", "family": "junctions of semiconductors and insulators", "design": {"substrate": "Ta2O5", "film": "LiBr", "fit": 1}, "method": "One abrupt interface between two stoichiometric slabs in vacuum, at 0 K, with the film strained to the substrate. Indices are on the axes of each space group's standard setting. Each crystal was relaxed beforehand in r²SCAN+rVV10 in VASP. The learned potential PET-MAD ranked its faces and endings, and with D3 chose the arrangement, and but for magnetic metals and some other magnets set the film's thinning and inner displacements and each slab's far face, which DFT holds as they are. r²SCAN+rVV10 in our DFT code (PAW, 480 eV, dipole correction) relaxed up to 6 Å on each side of the interface, and the same atoms of each slab alone, for up to three pairs of endings. The values are those of the pair with the highest work of separation less the cost of its two cuts, which is the potential's less what the bare slabs gain in DFT. Band edges are those of the unstrained bulk crystals in HSE06, plus any spin–orbit shift from r²SCAN in VASP, lined up by the atoms' potentials in each slab's middle, and followed to the interface along any field there.", "check_against_measurements": {"summary": "The valence offsets were compared with published measurements on 103 pairs, whatever face was measured, and the conduction offsets on 40, many of them derived from measured gaps. They were 0.91 and 0.93 eV off (root mean square). Half of the valence offsets were within 0.38 eV, but 19 missed by over 1 eV, and the worst by 3.9 eV. Sorted afterwards, those with a face that is said to be made neutral by a partly filled plane, or with a warning of a field, did no better than predicting no change, and those with a gap of over 6 eV were about 1.2 eV off. The work and the dipole are unchecked. About a fifth of the library was added after this comparison: most of its magnets, ordered alloys and semimetals, every crystal of over 24 atoms, and those with Pr, Nd or a noble gas.", "properties": {"valence offset": {"bar": "missed, with a mean error in a change of 0.92 eV, against a bar of 0.35 and 1.76 for predicting no change", "least_change_taken_as_resolved": "0.95 eV"}, "conduction offset": {"bar": "missed, with a mean error in a change of 0.70 eV, against a bar of 0.35 and 1.42 for predicting no change", "least_change_taken_as_resolved": "0.95 eV"}}}, "known_limit": "Our DFT code often warns that a k-mesh, which is shifted off Γ, lacks the crystal's symmetry. For 107 bulk crystals with that warning, the HSE06 gaps were within 0.1 eV of VASP's. Its effect on the slabs is untested.", "warnings": ["This is the B form of Ta₂O₅, which is made under pressure, and not the form of usual films.", "Nothing tests how far the two crystals would react in time, or whether this interface could be grown. Other faces, endings or oxygen contents can give very different values."], "caution": "Some of these results are doubtful; see the notes after them.", "substrate": {"formula": "Ta2O5", "space_group": "C2/c", "lattice_lengths_A": [12.798, 4.838, 5.511], "face": "(110)", "cells_in_the_ending": 1, "outer_planes_before_relaxing": "TaO₂, O₂ at 1.0 Å, TaO at 1.4 Å, TaO at 2.2 Å", "on_the_relaxed_bare_face": "each element's outermost atom lies at a depth of 0.0 Å for O and 0.6 Å for Ta", "hse06_gap_eV": 4.69, "r2scan_rvv10_gap_without_spin_orbit_coupling_eV": 3.68, "spin_orbit_coupling_included": true, "bare_ionisation_energy_eV": 7.62, "bare_electron_affinity_eV": 2.94}, "film": {"formula": "LiBr", "space_group": "Fm-3m", "lattice_lengths_A": [5.442, 5.442, 5.442], "face": "(100)", "cells_in_the_ending": 1, "outer_planes_before_relaxing": "LiBr, LiBr at 2.7 Å", "on_the_relaxed_bare_face": "each element's outermost atom lies at a depth of 0.0 Å for Br and 0.2 Å for Li", "note": "The lattice lengths are the unstrained crystal's, and the bare levels the strained film's.", "hse06_gap_eV": 6.13, "r2scan_rvv10_gap_without_spin_orbit_coupling_eV": 5.91, "spin_orbit_coupling_included": true, "bare_ionisation_energy_eV": 7.12, "bare_electron_affinity_eV": 0.98}, "fit": "5 cells of LiBr(100) on 2 of Ta₂O₅(110), with [001] along [001], in 73.3 Å² and 182 atoms; the film is strained by +1.9% and −2.7% in the plane and +0.5% along its normal", "values": {"valence_offset_eV": 0.96, "conduction_offset_eV": 2.41, "work_of_separation_J_per_m2": 0.67, "shortest_distance_across_A": 1.95, "interface_dipole_eV": 0.46, "alignment": "staggered (type II), with the lower conduction edge in Ta₂O₅ and the higher valence edge in LiBr"}, "standard_errors": {}, "definitions": {"valence_offset_eV": "The film's valence edge less the substrate's.", "conduction_offset_eV": "The film's conduction edge less the substrate's.", "work_of_separation_J_per_m2": "The energy to part the interface into two relaxed slabs, with the film still strained.", "shortest_distance_across_A": "The shortest distance between an atom of the substrate and one of the film.", "interface_dipole_eV": "How far joining raises the film's levels against the substrate's, from where a common vacuum level puts them."}, "search": ["the learned potential PET-MAD, with D3's dispersion, relaxed 32 placings, and has a work of separation of 0.66 J/m² for this one", "Ta₂O₅ ends, before relaxing and in one cell of its face, in TaO₂, O₂ at 1.0 Å, TaO at 1.4 Å, TaO at 2.2 Å", "LiBr ends, before relaxing and in one cell of its face, in LiBr, LiBr at 2.7 Å"], "other_endings": [], "bonding": "shortest distance across 1.95 Å (Li–O, the film's atom first); contacts within 1.17 times their covalent radii and 0.7 Å of both atoms' shortest: Li–O 6.8 per nm² at 1.95–2.11 Å, Br–Ta 2.7 per nm² at 2.63–2.65 Å", "structure": {"cell_A": [[5.511, 0.0, 0.0], [2.341, 13.31, 0.0], [0.0, 0.0, 50.4]], "symbols": "O Ta O O O Ta O O Ta O O O Ta O O Ta O O O Ta O O Ta O O O Ta O O Ta O O O Ta O O Ta O O O Ta O O Ta O O O Ta O O Ta O O O Ta O O Ta O O O Ta O O Ta O O O Ta O O Ta O O O Ta O O Ta O O O Ta O O Ta O O O Ta O O Ta O O O Ta O O Ta O O O Ta O O Ta O O O Ta O Li Br Li Br Li Br Li Br Li Br Li Br Li Br Li Br Li Br Li Br Li Br Li Br Li Br Li Br Li Br Li Br Li Br Li Br Li Br Li Br Li Br Li Br Li Br Li Br Li Br Li Br Li Br Li Br Li Br Li Br Li Br Li Br Li Br Li Br Li Br", "substrate_atoms": 112, "positions_from_the_learned_potential_A": [[6.58, 6.51, 7.12], [2.14, 1.62, 7.77], [2.09, 3.45, 7.25], [5.14, 3.93, 8.17], [0.43, 1.41, 8.27], [1.29, 5.0, 8.36], [3.34, 1.76, 9.13], [2.85, 5.63, 9.21], [4.98, 2.69, 9.6], [5.65, 5.96, 9.69], [1.29, 3.52, 10.02], [4.01, 3.86, 10.76], [4.09, 6.01, 10.73], [5.4, 1.19, 10.83], [2.56, 1.56, 11.75], [2.2, 3.44, 11.8], [2.3, 5.55, 11.85], [5.05, 5.79, 12.53], [0.66, 3.41, 12.79], [2.91, 0.2, 13.02], [3.41, 3.61, 13.3], [4.44, 0.91, 13.77], [4.94, 4.32, 14.05], [1.68, 1.1, 14.28], [1.22, 5.38, 14.54], [3.98, 5.64, 15.19], [5.66, 1.09, 15.31], [5.3, 2.97, 15.36], [2.55, 3.3, 16.22], [2.19, 5.18, 16.27], [3.88, 0.64, 16.39], [1.12, 0.89, 17.04], [6.17, 5.17, 17.3], [2.91, 1.96, 17.53], [3.41, 5.37, 17.81], [4.44, 2.66, 18.28], [4.94, 6.08, 18.56], [1.68, 2.86, 18.79], [2.81, 0.49, 19.05], [5.55, 0.73, 19.7], [5.66, 2.86, 19.78], [5.29, 4.73, 19.86], [2.49, 5.07, 20.81], [3.8, 0.22, 20.78], [3.87, 2.42, 20.84], [1.07, 2.75, 21.53], [2.2, 0.23, 21.74], [2.91, 3.55, 22.04], [4.96, 0.56, 22.29], [4.48, 4.42, 22.78], [1.09, 1.16, 23.04], [1.83, 4.71, 23.45], [2.74, 2.23, 23.36], [5.79, 2.51, 24.3], [5.72, 4.44, 24.15], [5.32, 6.42, 24.5], [4.99, 13.17, 7.12], [6.07, 8.28, 7.77], [6.02, 10.1, 7.25], [3.56, 10.58, 8.17], [4.36, 8.06, 8.27], [5.22, 11.66, 8.36], [1.75, 8.42, 9.13], [6.78, 12.28, 9.21], [3.4, 9.35, 9.6], [4.06, 12.61, 9.69], [5.22, 10.18, 10.02], [2.43, 10.51, 10.76], [2.5, 12.66, 10.73], [3.81, 7.84, 10.83], [6.49, 8.22, 11.75], [6.12, 10.09, 11.8], [6.23, 12.2, 11.85], [3.46, 12.44, 12.53], [4.58, 10.07, 12.79], [1.32, 6.85, 13.02], [1.83, 10.27, 13.3], [2.85, 7.56, 13.77], [3.36, 10.97, 14.05], [5.61, 7.76, 14.28], [5.15, 12.04, 14.54], [2.39, 12.29, 15.19], [4.08, 7.75, 15.31], [3.72, 9.63, 15.36], [6.47, 9.96, 16.22], [6.11, 11.84, 16.27], [2.29, 7.29, 16.39], [5.05, 7.55, 17.04], [4.58, 11.83, 17.3], [6.83, 8.61, 17.53], [7.34, 12.02, 17.81], [2.85, 9.32, 18.28], [3.36, 12.73, 18.56], [5.61, 9.52, 18.79], [6.73, 7.14, 19.05], [3.95, 7.39, 19.73], [4.07, 9.5, 19.79], [3.7, 11.37, 19.85], [6.41, 11.68, 20.81], [2.18, 6.9, 20.83], [2.26, 9.08, 20.91], [4.97, 9.36, 21.57], [6.11, 6.92, 21.83], [6.74, 10.21, 22.07], [3.38, 7.18, 22.39], [2.78, 11.11, 22.79], [4.98, 7.78, 23.18], [5.64, 11.35, 23.51], [6.61, 8.9, 23.49], [3.99, 9.2, 24.29], [3.98, 11.15, 24.18], [3.59, 13.15, 24.38], [0.59, 1.21, 43.04], [6.02, 3.87, 43.28], [6.03, 3.87, 40.57], [0.59, 1.2, 40.48], [3.26, 3.87, 37.79], [6.02, 3.87, 37.79], [6.02, 3.87, 35.05], [3.26, 3.87, 35.05], [3.26, 3.87, 32.32], [6.02, 3.87, 32.32], [5.97, 3.86, 29.78], [3.21, 3.86, 29.57], [3.08, 3.83, 27.07], [5.74, 4.16, 26.77], [3.26, 3.87, 43.04], [3.18, 6.53, 43.28], [3.19, 6.53, 40.57], [3.26, 3.86, 40.48], [5.93, 6.53, 37.79], [3.18, 6.53, 37.79], [3.18, 6.53, 35.05], [5.93, 6.53, 35.05], [5.93, 6.53, 32.32], [3.18, 6.53, 32.32], [3.05, 6.67, 29.38], [5.88, 6.49, 29.59], [5.41, 6.85, 26.5], [2.91, 6.43, 26.68], [3.1, 9.19, 43.04], [3.01, 11.85, 43.28], [3.03, 11.86, 40.57], [3.1, 9.19, 40.48], [5.77, 11.85, 37.79], [3.01, 11.85, 37.79], [3.01, 11.85, 35.05], [5.77, 11.85, 35.05], [5.77, 11.85, 32.32], [3.01, 11.85, 32.32], [3.08, 11.81, 29.77], [5.82, 11.86, 29.62], [5.94, 11.79, 27.14], [3.29, 11.4, 26.69], [5.93, 6.53, 43.04], [5.85, 9.19, 43.28], [5.87, 9.19, 40.57], [5.94, 6.53, 40.48], [3.1, 9.19, 37.79], [5.85, 9.19, 37.79], [5.85, 9.19, 35.05], [3.1, 9.19, 35.05], [3.1, 9.19, 32.32], [5.85, 9.19, 32.32], [5.93, 9.11, 29.45], [3.13, 9.22, 29.67], [2.27, 8.46, 24.98], [6.07, 9.24, 26.83], [5.77, 11.86, 43.04], [3.35, 1.21, 43.28], [3.36, 1.21, 40.57], [5.77, 11.85, 40.48], [0.59, 1.2, 37.79], [3.34, 1.2, 37.79], [3.34, 1.2, 35.05], [0.59, 1.2, 35.05], [0.59, 1.2, 32.32], [3.34, 1.2, 32.32], [3.37, 1.2, 29.37], [0.61, 1.2, 29.5], [0.52, 1.11, 25.86], [3.41, 1.15, 26.7]], "relaxed_positions_A": [[6.58, 6.51, 7.12], [2.14, 1.62, 7.77], [2.09, 3.45, 7.25], [5.14, 3.93, 8.17], [0.43, 1.41, 8.27], [1.29, 5.0, 8.36], [3.34, 1.76, 9.13], [2.85, 5.63, 9.21], [4.98, 2.69, 9.6], [5.65, 5.96, 9.69], [1.29, 3.52, 10.02], [4.01, 3.86, 10.76], [4.09, 6.01, 10.73], [5.4, 1.19, 10.83], [2.56, 1.56, 11.75], [2.2, 3.44, 11.8], [2.3, 5.55, 11.85], [5.05, 5.79, 12.53], [0.66, 3.41, 12.79], [2.91, 0.2, 13.02], [3.41, 3.61, 13.3], [4.44, 0.91, 13.77], [4.94, 4.32, 14.05], [1.68, 1.1, 14.28], [1.22, 5.38, 14.54], [3.98, 5.64, 15.19], [5.66, 1.09, 15.31], [5.3, 2.97, 15.36], [2.55, 3.3, 16.22], [2.19, 5.18, 16.27], [3.88, 0.64, 16.39], [1.12, 0.89, 17.04], [6.17, 5.17, 17.3], [2.91, 1.96, 17.53], [3.41, 5.37, 17.81], [4.44, 2.66, 18.28], [4.94, 6.08, 18.56], [1.68, 2.86, 18.79], [2.81, 0.49, 19.05], [5.56, 0.74, 19.69], [5.66, 2.87, 19.79], [5.29, 4.74, 19.86], [2.49, 5.07, 20.8], [3.81, 0.22, 20.78], [3.87, 2.43, 20.84], [1.08, 2.74, 21.52], [2.22, 0.24, 21.75], [2.91, 3.56, 22.05], [4.98, 0.56, 22.28], [4.48, 4.42, 22.78], [1.09, 1.17, 23.04], [1.81, 4.71, 23.43], [2.75, 2.25, 23.37], [5.81, 2.52, 24.3], [5.72, 4.45, 24.15], [5.33, 6.43, 24.5], [4.99, 13.17, 7.12], [6.07, 8.28, 7.77], [6.02, 10.1, 7.25], [3.56, 10.58, 8.17], [4.36, 8.06, 8.27], [5.22, 11.66, 8.36], [1.75, 8.42, 9.13], [6.78, 12.28, 9.21], [3.4, 9.35, 9.6], [4.06, 12.61, 9.69], [5.22, 10.18, 10.02], [2.43, 10.51, 10.76], [2.5, 12.66, 10.73], [3.81, 7.84, 10.83], [6.49, 8.22, 11.75], [6.12, 10.09, 11.8], [6.23, 12.2, 11.85], [3.46, 12.44, 12.53], [4.58, 10.07, 12.79], [1.32, 6.85, 13.02], [1.83, 10.27, 13.3], [2.85, 7.56, 13.77], [3.36, 10.97, 14.05], [5.61, 7.76, 14.28], [5.15, 12.04, 14.54], [2.39, 12.29, 15.19], [4.08, 7.75, 15.31], [3.72, 9.63, 15.36], [6.47, 9.96, 16.22], [6.11, 11.84, 16.27], [2.29, 7.29, 16.39], [5.05, 7.55, 17.04], [4.58, 11.83, 17.3], [6.83, 8.61, 17.53], [7.34, 12.02, 17.81], [2.85, 9.32, 18.28], [3.36, 12.73, 18.56], [5.61, 9.52, 18.79], [6.73, 7.14, 19.05], [3.96, 7.39, 19.72], [4.07, 9.5, 19.8], [3.7, 11.37, 19.86], [6.41, 11.68, 20.8], [2.19, 6.9, 20.82], [2.27, 9.09, 20.91], [4.98, 9.36, 21.57], [6.14, 6.94, 21.84], [6.74, 10.22, 22.06], [3.4, 7.18, 22.37], [2.79, 11.11, 22.77], [4.98, 7.8, 23.19], [5.64, 11.36, 23.48], [6.62, 8.91, 23.5], [4.01, 9.21, 24.28], [3.99, 11.17, 24.17], [3.59, 13.15, 24.38], [0.59, 1.2, 43.11], [6.02, 3.86, 43.35], [6.03, 3.87, 40.63], [0.59, 1.2, 40.55], [3.26, 3.86, 37.86], [6.02, 3.86, 37.86], [6.02, 3.86, 35.12], [3.26, 3.86, 35.12], [3.26, 3.86, 32.39], [6.02, 3.86, 32.39], [5.99, 3.86, 29.85], [3.21, 3.86, 29.6], [3.09, 3.82, 27.1], [5.76, 4.14, 26.78], [3.26, 3.87, 43.11], [3.18, 6.52, 43.35], [3.2, 6.53, 40.63], [3.27, 3.86, 40.55], [5.94, 6.52, 37.86], [3.18, 6.52, 37.86], [3.18, 6.52, 35.12], [5.94, 6.52, 35.12], [5.94, 6.52, 32.39], [3.18, 6.52, 32.39], [3.07, 6.66, 29.45], [5.88, 6.49, 29.61], [5.42, 6.84, 26.51], [2.92, 6.43, 26.67], [3.1, 9.19, 43.11], [3.02, 11.85, 43.35], [3.03, 11.85, 40.63], [3.1, 9.18, 40.55], [5.77, 11.85, 37.86], [3.01, 11.85, 37.86], [3.01, 11.85, 35.12], [5.77, 11.85, 35.12], [5.77, 11.85, 32.39], [3.01, 11.85, 32.39], [3.07, 11.81, 29.85], [5.82, 11.86, 29.65], [5.93, 11.79, 27.18], [3.3, 11.4, 26.69], [5.94, 6.53, 43.11], [5.85, 9.19, 43.35], [5.87, 9.19, 40.63], [5.94, 6.52, 40.55], [3.1, 9.19, 37.86], [5.85, 9.19, 37.86], [5.85, 9.19, 35.12], [3.1, 9.19, 35.12], [3.1, 9.19, 32.39], [5.85, 9.19, 32.39], [5.92, 9.11, 29.52], [3.13, 9.22, 29.71], [2.28, 8.48, 25.0], [6.07, 9.23, 26.85], [5.77, 11.85, 43.11], [3.35, 1.2, 43.35], [3.36, 1.2, 40.63], [5.77, 11.85, 40.55], [0.59, 1.2, 37.86], [3.35, 1.2, 37.86], [3.35, 1.2, 35.12], [0.59, 1.2, 35.12], [0.59, 1.2, 32.39], [3.35, 1.2, 32.39], [3.37, 1.19, 29.45], [0.61, 1.19, 29.55], [0.47, 1.1, 25.86], [3.41, 1.14, 26.72]], "largest_force_eV_per_A": 0.057}, "notes_on_the_results": {"warnings": ["The joined cell has rearranged, moving an atom of Li in LiBr by 2.2 Å, and another search could end elsewhere.", "The crystals have begun to react or mix, and the values include that. These atoms have lost at least half of their shortest bonds to their own crystal, and are bonded to the other: 1 Li of LiBr (from Br to O)."]}, "run_times": ["structure search with the learned potential PET-MAD and D3 (182 atoms): 432 s on 16 vCPUs (AMD EPYC).", "r²SCAN+rVV10 potentials and edges of a bulk crystal in our DFT code, 2 runs (2 to 14 atoms): 5 to 9 s each on 16 vCPUs (AMD EPYC, Intel Xeon).", "HSE06 band edges of a bulk crystal in our DFT code, 2 runs (2 to 14 atoms): 5 to 10 s each on 16 vCPUs (AMD EPYC).", "r²SCAN+rVV10 relaxation of a slab in our DFT code, 3 runs (70 to 182 atoms): 28 to 997 s each on 16 vCPUs (AMD EPYC, Intel Xeon).", "r²SCAN+rVV10 single point of a slab in our DFT code, 3 runs (70 to 182 atoms): 44 to 124 s each on 16 vCPUs (AMD EPYC, Intel Xeon)."]}